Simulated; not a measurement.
{"material": "amorphous Al₆₉Si₂₀Y₁₁ oxide", "family": "silicate, aluminate and oxynitride glasses", "design": {"Al": 69, "Mg": 0, "Sr": 0, "La": 0, "Y": 11, "Sc": 0, "Ta": 0, "Ti": 0, "nitrogen": 0}, "nominal_atomic_percent": {"Al": 26.54, "Si": 7.69, "Y": 4.23, "O": 61.54}, "method": "One small cell of this glass, which a learned potential quenched from the melt. r²SCAN in the DFT code relaxed the atoms without spin, in a cell whose volume the potential had set, and HSE06 was run on the result. A gap lies between a cell's highest filled and lowest empty levels at Γ, so tail and defect states count. The formation energy is from the elements' crystals and O₂ and N₂ molecules, with no correction. The quench is many orders of magnitude faster than any real melt's, and the glass has no hydrogen or pores, so a deposited film may be denser or lighter. This composition may crystallise or unmix when it is really melted.", "check_against_measurements": "None of these values has been checked against measurements.", "atoms_in_the_cell": {"Al": 21, "O": 48, "Si": 6, "Y": 3}, "shows_crystalline_order": false, "formation_energy_ev_per_atom": -3.172, "r2scan_gap_ev": 4.551, "hse06_gap_ev": 5.666, "relaxation": {"converged": true, "steps": 6, "energy_change_ev": -0.055, "largest_force_left_ev_per_angstrom": 0.055}, "structure_from_the_learned_potential": {"cubic_cell_side_angstrom": 9.862, "positions_angstrom": {"Al": [[7.998, 0.695, 9.454], [7.875, 0.806, 6.227], [6.897, 4.764, 4.136], [5.389, 9.668, 1.046], [0.541, 9.761, 8.438], [7.162, 7.707, 9.1], [5.029, 2.332, 9.617], [0.279, 8.808, 1.611], [4.205, 6.901, 8.947], [5.772, 8.443, 6.561], [8.774, 6.731, 3.579], [4.048, 4.375, 1.156], [0.078, 4.368, 4.69], [5.518, 7.585, 3.58], [1.775, 3.191, 9.29], [7.058, 5.151, 9.615], [2.011, 4.915, 7.294], [3.717, 2.378, 6.698], [3.451, 6.65, 5.717], [7.092, 2.995, 1.487], [0.237, 1.847, 1.083]], "O": [[3.6, 0.69, 6.936], [5.73, 1.6, 1.463], [0.659, 5.093, 6.209], [4.212, 8.271, 0.644], [6.331, 0.034, 5.833], [3.924, 4.084, 2.826], [5.672, 9.198, 2.824], [0.066, 5.389, 3.249], [5.423, 4.757, 4.982], [7.317, 4.469, 7.97], [5.878, 6.489, 9.392], [6.917, 3.255, 3.228], [3.428, 3.112, 0.126], [5.716, 3.981, 0.506], [2.194, 9.199, 8.764], [9.035, 7.62, 2.123], [8.057, 4.446, 1.014], [2.963, 5.012, 5.184], [7.161, 7.754, 7.335], [8.368, 0.836, 4.478], [1.169, 4.884, 8.88], [9.494, 9.423, 0.092], [4.118, 2.536, 4.966], [8.288, 4.973, 5.136], [0.446, 0.624, 2.497], [0.319, 8.353, 7.221], [9.333, 7.606, 5.006], [3.411, 5.961, 0.567], [2.178, 7.744, 5.375], [7.211, 2.447, 6.219], [6.835, 9.237, 0.021], [5.02, 3.05, 7.72], [6.803, 2.0, 8.872], [0.894, 1.614, 9.265], [4.98, 7.513, 5.31], [0.976, 3.411, 1.144], [4.447, 0.654, 9.446], [0.405, 2.67, 4.33], [4.001, 6.964, 2.948], [8.346, 1.774, 1.011], [1.734, 7.779, 1.584], [4.583, 8.401, 7.915], [8.416, 6.485, 9.307], [2.401, 3.206, 7.471], [0.86, 0.087, 5.073], [3.36, 6.15, 7.504], [6.945, 6.483, 3.479], [8.732, 0.585, 7.754]], "Si": [[3.269, 7.321, 1.58], [6.66, 3.048, 7.586], [0.763, 8.411, 5.652], [0.072, 1.119, 4.092], [3.608, 9.717, 8.289], [4.072, 4.103, 4.412]], "Y": [[6.036, 1.309, 3.937], [8.816, 6.24, 7.002], [0.117, 5.488, 0.982]]}}, "structure_relaxed_by_dft": {"cubic_cell_side_angstrom": 9.862, "positions_angstrom": {"Al": [[8.012, 0.7, 9.458], [7.878, 0.817, 6.232], [6.912, 4.763, 4.145], [5.398, 9.676, 1.04], [0.553, 9.743, 8.449], [7.162, 7.707, 9.085], [5.021, 2.339, 9.612], [0.281, 8.814, 1.62], [4.196, 6.907, 8.954], [5.782, 8.452, 6.556], [8.787, 6.757, 3.58], [4.025, 4.363, 1.154], [0.077, 4.379, 4.681], [5.523, 7.572, 3.576], [1.752, 3.193, 9.277], [7.042, 5.152, 9.613], [2.01, 4.899, 7.281], [3.702, 2.37, 6.685], [3.454, 6.656, 5.723], [7.098, 2.991, 1.477], [0.252, 1.858, 1.087]], "O": [[3.587, 0.682, 6.929], [5.727, 1.597, 1.471], [0.66, 5.097, 6.2], [4.231, 8.263, 0.663], [6.331, 0.045, 5.828], [3.908, 4.089, 2.829], [5.677, 9.194, 2.825], [0.039, 5.393, 3.233], [5.425, 4.796, 4.964], [7.291, 4.475, 7.969], [5.869, 6.495, 9.393], [6.917, 3.254, 3.22], [3.411, 3.108, 0.113], [5.704, 3.978, 0.517], [2.214, 9.176, 8.766], [9.022, 7.651, 2.132], [8.057, 4.435, 0.992], [2.973, 5.004, 5.211], [7.171, 7.761, 7.323], [8.372, 0.834, 4.481], [1.159, 4.883, 8.864], [9.5, 9.404, 0.09], [4.139, 2.552, 4.963], [8.29, 4.963, 5.158], [0.455, 0.632, 2.5], [0.333, 8.359, 7.226], [9.331, 7.608, 5.021], [3.395, 5.965, 0.58], [2.169, 7.728, 5.371], [7.214, 2.454, 6.224], [6.837, 9.24, 0.011], [5.01, 3.026, 7.72], [6.811, 2.015, 8.889], [0.906, 1.595, 9.276], [4.983, 7.525, 5.307], [0.97, 3.428, 1.136], [4.449, 0.653, 9.438], [0.407, 2.671, 4.327], [4.003, 6.959, 2.956], [8.361, 1.762, 1.024], [1.745, 7.803, 1.601], [4.592, 8.398, 7.913], [8.405, 6.474, 9.299], [2.375, 3.184, 7.452], [0.864, 0.087, 5.081], [3.349, 6.15, 7.512], [6.96, 6.481, 3.476], [8.736, 0.586, 7.759]], "Si": [[3.275, 7.324, 1.59], [6.648, 3.043, 7.59], [0.762, 8.403, 5.658], [0.08, 1.119, 4.096], [3.617, 9.708, 8.283], [4.076, 4.119, 4.415]], "Y": [[6.038, 1.31, 3.921], [8.817, 6.204, 7.013], [0.108, 5.476, 0.973]]}}, "run_times": ["a learned potential's quench at 7 K/ps in LAMMPS, 4 melts to a run, 4 runs (403 atoms): 3,285 to 4,091 s each on 4 vCPUs (AMD EPYC).", "a learned potential's quench of 6 small cells in LAMMPS (78 atoms): 260 s on 4 vCPUs (AMD EPYC).", "r²SCAN relaxation, 6 runs (78 atoms): 17 to 35 s each on 16 vCPUs (AMD EPYC, Intel Xeon).", "r²SCAN single point, 6 runs (78 atoms): 5 to 8 s each on 16 vCPUs (AMD EPYC, Intel Xeon).", "HSE06 single point, 6 runs (78 atoms): 9 to 49 s each on 16 vCPUs (AMD EPYC, Intel Xeon)."]}